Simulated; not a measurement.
{"subject": "Diffusion of O along the coincidence interface of Ru(0001) with Si-terminated 3C-SiC(111)", "series": ["Solutes and the host's own atoms diffusing along the coincidence interface of Ru(0001) with Si-terminated 3C-SiC(111), in which the moving element changes", "Diffusion of O along interfaces of Ru (hcp), in which the liner or cap changes"], "method": "Plane-wave PAW r²SCAN, at a cutoff of 540 eV, with no spin–orbit coupling, zero-point energy, tunnelling or entropy. The periodic cell has 156 sites and one defect, 9.4 Å from its images. Its size is fixed, as are the atoms at its second interface, 14.8 Å away through the Ru and 10.3 Å on the other side. The perfect crystal's cell has 96 sites, and meshes that are about as dense. A learned potential proposed the defect's forms and the hops between them, some of several atoms at once, from 4.5 Å into the Ru, where heights are negative, to 1.0 Å beyond the interface. The guest wasn't tried on the sites of the SiC or inside that, where it may lie lower. An optimiser of ours then relaxed on r²SCAN's forces the forms that might be lowest, and the forms and saddles of the lowest routes, aiming at 0.03 eV/Å, on 6 k-points and with a Gaussian smearing of 0.25 eV. Those runs had no spin. Hops in which atoms pass from site to site in a ring round the cell were left out. Each relaxed hop was traced from end to end, in steps that move no atom by more than about 1 Å, so a short one may have no points but its ends and its top. No frequencies were calculated. Each energy is a single point on 31 k-points, with a search for lower electronic states, extrapolated from a smearing of 0.15 eV. There the program solves a few k-points and interpolates to the rest, and the search's trials take a coarser mesh. The other methods are such single points on r²SCAN's deciding structures, on 31 k-points, scaled to their own volume of Ru: PBEsol (510 eV, lengths × 0.9954) and RPBE (510 eV, lengths × 1.0116). Lengths, charges and moments are r²SCAN's. A route is a chain of hops that carries O on without end, at least partly along the named direction, and its migration barrier is its highest point over that defect's lowest form. Each activation energy counts from the lowest state in its own cell, so where the interface binds the mover it can have a higher one than the crystal and still carry more. An activation energy adds the cost of forming that defect from the lowest state of O in the same cell, with the host's atoms taken from or given to the perfect crystal. O was made to travel only as an interstitial.", "known_errors": "In random cases without a gap, a second search, twice as hard and on another potential, changed the easiest direction's value by 0.03 eV on average (2% of the mean value), and by over 0.1 eV in 4 of 32, and the other direction's by 0.02 eV on average (1% of the mean value), and by over 0.1 eV in 3 of 32. In tests, mostly of metals' grain boundaries, a new search in a cell of about twice the area changed the easiest direction's value by 0.15 eV on average (8% of the mean value), and by over 0.1 eV in 7 of 12, and the other direction's by 0.13 eV on average (6% of the mean value), and by over 0.1 eV in 3 of 11. One ordered boundary or interface at 0 K isn't a real one, which is more disordered and has many routes.", "lab_check": "This sort missed its lab check, of activation energies along wires' interfaces. Differences between liners or caps were off by 0.39 eV, or 128% of their measured size. Real liners and caps are often amorphous, and ours are crystals.", "clean_interface": {"method": "r²SCAN", "surface_cells_of_wire_and_partner": [4, 3], "angle_between_their_shortest_lattice_vectors_deg": 30.0, "wire_strain_percent": 0, "partner_principal_strains_percent": [1.4, 1.4], "wire_thickness_A": 14.8, "partner_thickness_A": 10.3, "wire_atoms_in_a_full_layer": 12, "wire_atoms_added_at_the_interface": 0, "wires_outer_layers": [{"atoms": 12, "spacing_from_the_partners_first_layer_A": 2.27}], "pairs_across_the_interface": {"Ru-C": {"shortest_A": 2.71}, "Ru-Si": {"shortest_A": 2.44, "within_3.08_A": {"pairs_per_nm2": 23.7, "mean_A": 2.65}}}, "work_of_separation_J_m2": 4.11, "work_of_parting_one_layer_within_the_wire_J_m2": 5.15, "found_by": "learned potentials' searches over translations and the number of the wire's atoms, with the lowest forms relaxed in r²SCAN. The orientation and termination were chosen, and the interface was kept sharp."}, "in_the_perfect_crystal": [{"defect": "O on a site", "searched": {"PET-MAD": {"starts": 5, "forms": 1}, "r²SCAN": {"forms": 1}}, "forms": [{"form": "A", "O": {"neighbours_A": {"Ru": [1.97, 1.97, 1.97]}, "next_atom_beyond_those_A": 2.92, "Voronoi_volume_A3": 13.0, "from_the_nearest_Ru_site_A": 1.0, "Bader_charge_e": -0.89}, "over_the_lowest_form_eV": {"r²SCAN": 0.0}}], "lowest_form_over_the_lowest_state_of_O_here_eV": {"r²SCAN": 0.29, "PBEsol": 0.32, "RPBE": 0.17}}, {"defect": "O as an interstitial", "searched": {"PET-MAD": {"starts": 23, "forms": 2, "paths": 17}, "r²SCAN": {"forms": 2, "paths": 1, "further_tops_looked_at": 1}}, "forms": [{"form": "A", "O": {"neighbours_A": {"Ru": [1.87, 1.9, 1.91, 1.91]}, "next_atom_beyond_those_A": 2.8, "Voronoi_volume_A3": 9.8, "Bader_charge_e": -0.98}, "over_the_lowest_form_eV": {"r²SCAN": 0.0}}, {"form": "B", "O": {"neighbours_A": {"Ru": [1.97, 1.97, 1.97, 2.15, 2.15, 2.15]}, "next_atom_beyond_those_A": 3.27, "Voronoi_volume_A3": 8.8, "Bader_charge_e": -1.05}, "over_the_lowest_form_eV": {"r²SCAN": 0.46}}], "lowest_form_over_the_lowest_state_of_O_here_eV": {"r²SCAN": 0.0, "PBEsol": 0.0, "RPBE": 0.0}, "main_hops": [{"hop": 1, "between_forms": ["B", "B"], "atoms_that_move_A": [["O", 2.13]], "O_at_the_top": {"neighbours_A": {"Ru": [1.84, 1.84, 1.84]}, "next_atom_beyond_those_A": 2.68, "Voronoi_volume_A3": 9.6, "Bader_charge_e": -0.95}, "top_over_its_two_ends_eV": {"r²SCAN": [0.67, 0.67]}, "top_over_the_lowest_form_eV": {"r²SCAN": 1.13}}], "lowest_route_in_any_direction": {"hops_in_a_repeat": 2, "repeat_A": 4.26, "highest_hop": 1, "migration_barrier_eV": {"r²SCAN": 1.13, "PBEsol": 1.04, "RPBE": 0.99}}}], "at_the_interface": [{"defect": "O on a site", "searched": {"PET-OMAD": {"starts": 20, "forms": 6}, "r²SCAN": {"forms": 1}}, "forms": [{"form": "A", "O": {"height_A": -0.37, "neighbours_A": {"Si": [1.66], "Ru": [2.03, 2.12]}, "next_atom_beyond_those_A": 2.72, "Voronoi_volume_A3": 14.1, "from_the_nearest_Ru_site_A": 1.28, "Bader_charge_e": -1.35}, "over_the_lowest_form_eV": {"r²SCAN": 0.0}}], "lowest_form_over_the_lowest_state_of_O_here_eV": {"r²SCAN": 0.47, "PBEsol": 0.63, "RPBE": 0.41}}, {"defect": "O as an interstitial", "searched": {"PET-MAD": {"starts": 74, "forms": 34, "paths": 543}, "r²SCAN": {"forms": 3, "paths": 3, "further_tops_looked_at": 19}}, "forms": [{"form": "A", "O": {"height_A": -0.15, "neighbours_A": {"Si": [1.69], "Ru": [1.96, 2.02, 2.08]}, "next_atom_beyond_those_A": 2.6, "Voronoi_volume_A3": 10.3, "Bader_charge_e": -1.31}, "over_the_lowest_form_eV": {"r²SCAN": 0.0}}, {"form": "B", "O": {"height_A": -0.12, "neighbours_A": {"Si": [1.67], "Ru": [1.98, 2.04, 2.11]}, "next_atom_beyond_those_A": 2.59, "Voronoi_volume_A3": 10.4, "Bader_charge_e": -1.35}, "over_the_lowest_form_eV": {"r²SCAN": 0.41}}, {"form": "C", "O": {"height_A": -0.41, "neighbours_A": {"Ru": [1.9, 1.9, 1.9]}, "next_atom_beyond_those_A": 2.31, "Voronoi_volume_A3": 9.7, "Bader_charge_e": -0.99}, "over_the_lowest_form_eV": {"r²SCAN": 1.76}}], "lowest_form_over_the_lowest_state_of_O_here_eV": {"r²SCAN": 0.0, "PBEsol": 0.0, "RPBE": 0.0}, "main_hops": [{"hop": 1, "between_forms": ["B", "A"], "atoms_that_move_A": [["O", 1.11]], "O_at_the_top": {"height_A": -0.12, "neighbours_A": {"Si": [1.64], "Ru": [1.92, 1.99]}, "next_atom_beyond_those_A": 2.48, "Voronoi_volume_A3": 10.8, "Bader_charge_e": -1.34}, "top_over_its_two_ends_eV": {"r²SCAN": [0.24, 0.65]}, "top_over_the_lowest_form_eV": {"r²SCAN": 0.65}}, {"hop": 2, "between_forms": ["B", "A"], "atoms_that_move_A": [["O", 2.02]], "O_at_the_top": {"height_A": 0.11, "neighbours_A": {"Si": [1.92, 1.96], "Ru": [1.98, 2.01]}, "next_atom_beyond_those_A": 2.33, "Voronoi_volume_A3": 9.2, "Bader_charge_e": -1.32}, "top_over_its_two_ends_eV": {"r²SCAN": [1.31, 1.72]}, "top_over_the_lowest_form_eV": {"r²SCAN": 1.72}}, {"hop": 3, "between_forms": ["C", "B"], "atoms_that_move_A": [["O", 1.6]], "O_at_the_top": {"height_A": -0.33, "neighbours_A": {"Ru": [1.87, 1.93, 2.0], "Si": [2.11], "C": [2.3]}, "next_atom_beyond_those_A": 2.55, "Voronoi_volume_A3": 9.7, "Bader_charge_e": -1.08}, "top_over_its_two_ends_eV": {"r²SCAN": [0.1, 1.45]}, "top_over_the_lowest_form_eV": {"r²SCAN": 1.86}}], "lowest_route_along_[2-1-10]": {"hops_in_a_repeat": 4, "repeat_A": {"[2-1-10]": 5.41, "[01-10]": 0.0}, "highest_hop": 3, "migration_barrier_eV": {"r²SCAN": 1.86, "PBEsol": 1.53, "RPBE": 1.6}}, "lowest_route_along_[01-10]": {"hops_in_a_repeat": 4, "repeat_A": {"[2-1-10]": 2.7, "[01-10]": 4.68}, "highest_hop": 3, "migration_barrier_eV": {"r²SCAN": 1.86, "PBEsol": 1.53, "RPBE": 1.6}}}], "result": {"in the perfect crystal": {"carried_in_r²SCAN_by": "O as an interstitial", "activation_energy_eV": {"r²SCAN": 1.13, "PBEsol": 1.04, "RPBE": 0.99}}, "along [2-1-10]": {"carried_in_r²SCAN_by": "O as an interstitial", "activation_energy_eV": {"r²SCAN": 1.86, "PBEsol": 1.53, "RPBE": 1.6}}, "along [01-10]": {"carried_in_r²SCAN_by": "O as an interstitial", "activation_energy_eV": {"r²SCAN": 1.86, "PBEsol": 1.53, "RPBE": 1.6}}, "segregation_energy_eV_negative_if_bound": {"r²SCAN": -2.78, "PBEsol": -2.62, "RPBE": -2.59}, "easiest_top_over_the_lowest_state_in_the_perfect_crystal_eV": {"r²SCAN": -0.92, "PBEsol": -1.09, "RPBE": -0.99}, "easiest_direction_less_the_perfect_crystal_eV": {"r²SCAN": 0.72, "PBEsol": 0.49, "RPBE": 0.62}, "agreement": "The methods agree on the sign. In r²SCAN, PBEsol and RPBE the activation energy is higher along the interface. They span 0.23 eV, or 32% of the largest.", "with_the_segregation_energy_counted": {"about": "That difference plus the segregation energy is the change in the activation energy of the flux of O, while it's dilute and in equilibrium with the perfect crystal. A strongly bound one soon fills its sites, and then gains less.", "easiest_direction_less_the_perfect_crystal_eV": {"r²SCAN": -2.05, "PBEsol": -2.13, "RPBE": -1.98}, "agreement": "The methods agree on the sign. In r²SCAN, PBEsol and RPBE that flux has a lower activation energy along the interface. They span 0.15 eV, or 7% of the largest."}, "log10_rates": {"about": "The common logarithm of (kT/h) exp(−E/kT), per second, with that activation energy as E. The prefactor is assumed, and entropies and correlation are left out, so it may be off by a few powers of ten.", "at_100_C": {"easiest direction": {"r²SCAN": -12.2, "PBEsol": -7.8, "RPBE": -8.7, "spread": 4.4}, "perfect crystal": {"r²SCAN": -2.4, "PBEsol": -1.2, "RPBE": -0.5, "spread": 1.9}}, "at_400_C": {"easiest direction": {"r²SCAN": -0.8, "PBEsol": 1.7, "RPBE": 1.2, "spread": 2.5}, "perfect crystal": {"r²SCAN": 4.7, "PBEsol": 5.4, "RPBE": 5.7, "spread": 1.0}}}}, "structures": {"of": "O as an interstitial, at the interface, relaxed in r²SCAN", "cell_A": [[8.1126, 4.6838, 0.0], [-8.1126, 4.6838, 0.0], [0.0, 0.0, 25.0647]], "interface_at_z_A": 12.53, "symbols": "Ru Ru Ru Ru Si Si Si C C C Ru Ru Ru Ru Si Si Si C C C Ru Ru Ru Ru Si Si Si C C C Ru Ru Ru Ru Ru Ru Ru Ru Ru Ru Ru Ru Ru Ru Ru Ru Ru Ru Ru Ru Ru Ru Ru Ru Si Si Si C C C Si Si Si C C C Si Si Si C C C Ru Ru Ru Ru Ru Ru Ru Ru Ru Ru Ru Ru Ru Ru Ru Ru Ru Ru Ru Ru Ru Ru Ru Ru Si Si Si C C C Si Si Si C C C Si Si Si C C C Ru Ru Ru Ru Ru Ru Ru Ru Ru Ru Ru Ru Ru Ru Ru Ru Ru Ru Ru Ru Ru Ru Ru Ru Si Si Si C C C Si Si Si C C C Si Si Si C C C O", "lowest_form_A": [[-0.41, 3.94, 23.75], [0.94, 1.61, 23.8], [3.64, 1.61, 23.75], [2.3, 3.95, 23.75], [2.74, 1.61, 21.24], [0.05, 0.05, 21.24], [0.04, 3.16, 21.24], [-1.76, 3.17, 21.89], [0.94, 1.61, 21.71], [3.65, 0.05, 21.92], [-3.11, 8.63, 23.75], [-1.76, 6.29, 23.8], [0.94, 6.29, 23.75], [-0.4, 8.64, 23.75], [0.03, 6.3, 21.24], [-2.66, 4.74, 21.24], [-2.66, 7.84, 21.24], [-4.46, 7.85, 21.89], [-1.76, 6.29, 21.71], [0.94, 4.73, 21.92], [2.3, 8.63, 23.75], [3.65, 6.29, 23.8], [6.34, 6.29, 23.75], [5.0, 8.64, 23.75], [5.44, 6.3, 21.24], [2.75, 4.74, 21.24], [2.75, 7.84, 21.24], [0.94, 7.85, 21.89], [3.65, 6.29, 21.71], [6.35, 4.73, 21.92], [0.93, 0.03, 0.76], [-0.44, 2.39, 0.76], [2.29, 2.4, 0.76], [3.63, 0.04, 0.76], [-0.44, 3.95, 2.88], [0.91, 1.6, 2.89], [3.61, 1.6, 2.88], [2.26, 3.95, 2.88], [-0.46, 2.39, 5.01], [0.89, 0.04, 5.01], [3.59, 0.04, 5.02], [2.24, 2.39, 5.01], [0.86, 1.6, 7.16], [-0.48, 3.94, 7.16], [2.21, 3.94, 7.15], [3.58, 1.61, 7.13], [-0.48, 2.38, 9.3], [0.84, 0.05, 9.27], [3.53, 0.04, 9.23], [2.19, 2.38, 9.24], [0.85, 1.6, 11.43], [-0.43, 3.88, 11.38], [2.21, 3.96, 11.35], [3.5, 1.61, 11.29], [2.88, 1.61, 13.65], [-2.51, 4.73, 14.0], [0.11, 3.21, 13.7], [-1.67, 3.14, 14.44], [1.03, 1.6, 14.23], [3.76, 0.05, 14.36], [3.71, 0.05, 16.25], [-1.69, 3.15, 16.29], [1.0, 1.61, 16.18], [-0.78, 1.6, 16.86], [1.9, 0.06, 16.84], [1.89, 3.16, 16.84], [1.87, 3.16, 18.73], [-0.81, 1.6, 18.74], [1.88, 0.06, 18.73], [0.07, 0.04, 19.35], [0.06, 3.19, 19.35], [2.79, 1.61, 19.35], [-1.77, 4.72, 0.76], [-3.14, 7.07, 0.76], [-0.42, 7.08, 0.76], [0.93, 4.73, 0.76], [-3.15, 8.63, 2.88], [-1.8, 6.29, 2.9], [0.91, 6.29, 2.88], [-0.44, 8.63, 2.88], [-3.17, 7.07, 5.01], [-1.82, 4.72, 5.0], [0.89, 4.72, 5.02], [-0.46, 7.07, 5.01], [-1.83, 6.29, 7.14], [-3.2, 8.63, 7.14], [-0.48, 8.62, 7.15], [0.88, 6.28, 7.14], [-3.2, 7.08, 9.25], [-1.86, 4.72, 9.22], [0.85, 4.72, 9.28], [-0.49, 7.07, 9.25], [-1.87, 6.44, 11.33], [-3.18, 8.6, 11.34], [-0.5, 8.65, 11.35], [0.81, 6.3, 11.34], [0.17, 6.31, 13.71], [-5.33, 9.37, 13.65], [-2.6, 7.89, 13.7], [-4.39, 7.86, 14.36], [-1.66, 6.34, 14.39], [1.01, 4.74, 14.39], [1.0, 4.73, 16.25], [-4.41, 7.86, 16.23], [-1.69, 6.33, 16.27], [-3.5, 6.3, 16.86], [-0.81, 4.74, 16.87], [-0.8, 7.87, 16.88], [-0.82, 7.86, 18.75], [-3.53, 6.3, 18.74], [-0.83, 4.74, 18.74], [-2.65, 4.72, 19.34], [-2.64, 7.88, 19.34], [0.09, 6.29, 19.35], [3.63, 4.72, 0.76], [2.27, 7.08, 0.76], [4.99, 7.08, 0.76], [6.34, 4.73, 0.76], [2.26, 8.63, 2.88], [3.61, 6.29, 2.89], [6.32, 6.29, 2.88], [4.97, 8.63, 2.88], [2.24, 7.07, 5.0], [3.59, 4.72, 5.01], [6.3, 4.72, 5.02], [4.95, 7.07, 5.01], [3.57, 6.28, 7.15], [2.21, 8.63, 7.14], [4.92, 8.62, 7.14], [6.29, 6.29, 7.13], [2.22, 7.06, 9.25], [3.54, 4.72, 9.27], [6.26, 4.72, 9.24], [4.91, 7.04, 9.25], [3.54, 6.28, 11.41], [2.22, 8.59, 11.34], [4.75, 8.54, 11.24], [6.21, 6.25, 11.32], [5.57, 6.29, 13.68], [0.09, 9.37, 13.66], [2.8, 7.91, 13.66], [1.03, 7.87, 14.38], [3.71, 6.29, 14.22], [6.42, 4.73, 14.38], [6.41, 4.73, 16.24], [1.0, 7.86, 16.24], [3.69, 6.29, 16.18], [1.91, 6.3, 16.84], [4.59, 4.74, 16.83], [4.59, 7.84, 16.84], [4.57, 7.84, 18.73], [1.88, 6.3, 18.73], [4.57, 4.74, 18.72], [2.76, 4.72, 19.34], [2.76, 7.87, 19.34], [5.5, 6.29, 19.34], [-2.04, 4.73, 12.38]], "top_of_the_easiest_route_A": [[-0.41, 3.94, 23.75], [0.94, 1.61, 23.8], [3.64, 1.61, 23.75], [2.3, 3.95, 23.75], [2.74, 1.61, 21.24], [0.05, 0.05, 21.24], [0.04, 3.16, 21.24], [-1.76, 3.17, 21.89], [0.94, 1.61, 21.71], [3.65, 0.05, 21.92], [-3.11, 8.63, 23.75], [-1.76, 6.29, 23.8], [0.94, 6.29, 23.75], [-0.4, 8.64, 23.75], [0.03, 6.3, 21.24], [-2.66, 4.74, 21.24], [-2.66, 7.84, 21.24], [-4.46, 7.85, 21.89], [-1.76, 6.29, 21.71], [0.94, 4.73, 21.92], [2.3, 8.63, 23.75], [3.65, 6.29, 23.8], [6.34, 6.29, 23.75], [5.0, 8.64, 23.75], [5.44, 6.3, 21.24], [2.75, 4.74, 21.24], [2.75, 7.84, 21.24], [0.94, 7.85, 21.89], [3.65, 6.29, 21.71], [6.35, 4.73, 21.92], [0.94, 0.05, 0.76], [-0.42, 2.41, 0.76], [2.3, 2.41, 0.76], [3.64, 0.06, 0.76], [-0.42, 3.98, 2.89], [0.93, 1.64, 2.89], [3.63, 1.64, 2.88], [2.28, 3.98, 2.89], [-0.43, 2.44, 5.02], [0.92, 0.09, 5.01], [3.63, 0.1, 5.03], [2.28, 2.44, 5.02], [0.92, 1.68, 7.14], [-0.44, 4.01, 7.16], [2.27, 4.01, 7.16], [3.62, 1.68, 7.16], [-0.43, 2.46, 9.28], [0.91, 0.14, 9.25], [3.62, 0.14, 9.27], [2.25, 2.47, 9.29], [0.92, 1.67, 11.44], [-0.56, 3.91, 11.35], [2.35, 4.05, 11.38], [3.58, 1.71, 11.35], [2.82, 1.54, 13.67], [-2.67, 4.61, 13.66], [0.02, 3.11, 13.75], [-1.76, 3.1, 14.39], [0.97, 1.53, 14.25], [3.67, -0.01, 14.38], [3.67, -0.0, 16.24], [-1.75, 3.12, 16.25], [0.96, 1.55, 16.2], [-0.83, 1.56, 16.84], [1.86, 0.01, 16.84], [1.87, 3.09, 16.86], [1.86, 3.12, 18.74], [-0.84, 1.58, 18.73], [1.85, 0.02, 18.73], [0.04, 0.01, 19.34], [0.04, 3.16, 19.34], [2.78, 1.58, 19.34], [-1.76, 4.73, 0.76], [-3.13, 7.09, 0.76], [-0.4, 7.09, 0.76], [0.94, 4.74, 0.76], [-3.12, 8.66, 2.88], [-1.77, 6.32, 2.89], [0.93, 6.32, 2.88], [-0.42, 8.66, 2.88], [-3.14, 7.12, 5.01], [-1.78, 4.77, 5.02], [0.92, 4.78, 5.01], [-0.42, 7.12, 5.02], [-1.79, 6.35, 7.13], [-3.15, 8.71, 7.16], [-0.44, 8.7, 7.15], [0.92, 6.37, 7.15], [-3.14, 7.16, 9.26], [-1.8, 4.81, 9.26], [0.9, 4.82, 9.23], [-0.46, 7.16, 9.24], [-1.81, 6.39, 11.4], [-3.13, 8.67, 11.35], [-0.42, 8.78, 11.33], [0.87, 6.62, 11.26], [0.14, 6.19, 13.81], [-5.33, 9.27, 13.76], [-2.66, 7.85, 13.65], [-4.42, 7.76, 14.4], [-1.72, 6.22, 14.22], [0.98, 4.63, 14.47], [0.97, 4.66, 16.3], [-4.44, 7.79, 16.26], [-1.74, 6.24, 16.19], [-3.53, 6.24, 16.85], [-0.85, 4.69, 16.85], [-0.85, 7.8, 16.83], [-0.85, 7.82, 18.73], [-3.54, 6.26, 18.73], [-0.86, 4.71, 18.74], [-2.67, 4.69, 19.34], [-2.66, 7.85, 19.34], [0.07, 6.27, 19.34], [3.64, 4.73, 0.76], [2.28, 7.09, 0.76], [5.0, 7.09, 0.76], [6.35, 4.74, 0.76], [2.28, 8.66, 2.88], [3.64, 6.32, 2.89], [6.34, 6.32, 2.88], [4.99, 8.67, 2.88], [2.27, 7.13, 5.02], [3.63, 4.77, 5.02], [6.33, 4.78, 5.03], [4.99, 7.12, 5.01], [3.62, 6.35, 7.14], [2.27, 8.71, 7.16], [4.97, 8.7, 7.15], [6.34, 6.36, 7.16], [2.29, 7.17, 9.26], [3.6, 4.81, 9.28], [6.31, 4.82, 9.26], [4.96, 7.15, 9.25], [3.64, 6.4, 11.41], [2.29, 8.71, 11.36], [4.99, 8.74, 11.33], [6.25, 6.37, 11.33], [5.52, 6.22, 13.66], [0.03, 9.3, 13.66], [2.76, 7.86, 13.65], [0.98, 7.78, 14.37], [3.67, 6.23, 14.23], [6.37, 4.67, 14.38], [6.37, 4.68, 16.24], [0.97, 7.8, 16.24], [3.66, 6.25, 16.19], [1.88, 6.25, 16.85], [4.56, 4.7, 16.84], [4.56, 7.8, 16.84], [4.55, 7.82, 18.73], [1.87, 6.27, 18.73], [4.55, 4.71, 18.73], [2.74, 4.69, 19.34], [2.75, 7.85, 19.34], [5.48, 6.27, 19.34], [0.8, 5.0, 12.2]]}, "run_times": ["search for forms and paths on the learned potential PET-OMAD, 2 runs (156 atoms): 2 to 192 s each on 8 vCPUs (AMD EPYC).", "search for forms and paths on the learned potential PET-MAD, 2 runs (157 atoms): 54 to 5,571 s each on 16 vCPUs (AMD EPYC).", "r²SCAN relaxations of forms, paths and saddles in the DFT code, 29 runs (96 to 157 atoms): 68 to 7,842 s each on 8 vCPUs (AMD EPYC, Intel Xeon).", "r²SCAN single point, with a search for lower electronic states, in the DFT code, 9 runs (97 to 157 atoms): 39 to 64 s each on one H100.", "PBEsol stresses of the perfect crystal, for its lattice, in the DFT code (2 atoms): 13 s on 16 vCPUs (AMD EPYC).", "PBEsol single point, with a search for lower electronic states, in the DFT code, 4 runs (156 to 157 atoms): 27 to 35 s each on one H100.", "RPBE stresses of the perfect crystal, for its lattice, in the DFT code (2 atoms): 13 s on 16 vCPUs (AMD EPYC).", "RPBE single point, with a search for lower electronic states, in the DFT code, 4 runs (156 to 157 atoms): 29 to 38 s each on one H100.", "search for forms and paths on the learned potential PET-MAD, 16 runs (96 to 157 atoms): 2 to 2,965 s each on 8 vCPUs (AMD EPYC, Intel Xeon).", "r²SCAN relaxations of forms, paths and saddles in the DFT code, 3 runs (157 atoms): 16 to 36 s each on one H100.", "r²SCAN single point, with a search for lower electronic states, in the DFT code, 2 runs (96 atoms): 357 s each on 16 vCPUs (AMD EPYC).", "PBEsol single point, with a search for lower electronic states, in the DFT code, 4 runs (96 to 97 atoms): 311 to 386 s each on 8 vCPUs (AMD EPYC).", "RPBE single point, with a search for lower electronic states, in the DFT code, 4 runs (96 to 97 atoms): 366 to 413 s each on 8 vCPUs (AMD EPYC).", "r²SCAN single point, with a search for lower electronic states, in the DFT code, 2 runs (97 atoms): 35 to 36 s each on one H200."]}